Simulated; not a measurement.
{"material": "Fm-3m LuN(100) on P4/nmm SrTiN₂(001)", "family": "junctions of semiconductors and insulators", "design": {"substrate": "SrTiN2", "film": "LuN", "fit": 1}, "method": "One abrupt interface between two stoichiometric slabs in vacuum, at 0 K, with the film strained to the substrate. Indices are on the axes of each space group's standard setting. Each crystal was relaxed beforehand in r²SCAN+rVV10 in VASP. The learned potential PET-MAD ranked its faces and endings, and with D3 chose the arrangement, and but for magnetic metals and some other magnets set the film's thinning and inner displacements and each slab's far face, which DFT holds as they are. r²SCAN+rVV10 in our DFT code (PAW, 480 eV, dipole correction) relaxed up to 6 Å on each side of the interface, and the same atoms of each slab alone, for up to three pairs of endings. The values are those of the pair with the highest work of separation less the cost of its two cuts, which is the potential's less what the bare slabs gain in DFT. Band edges are those of the unstrained bulk crystals in HSE06, plus any spin–orbit shift from r²SCAN in VASP, lined up by the atoms' potentials in each slab's middle, and followed to the interface along any field there.", "check_against_measurements": {"summary": "The valence offsets were compared with published measurements on 103 pairs, whatever face was measured, and the conduction offsets on 40, many of them derived from measured gaps. They were 0.91 and 0.93 eV off (root mean square). Half of the valence offsets were within 0.38 eV, but 19 missed by over 1 eV, and the worst by 3.9 eV. Sorted afterwards, those with a face that is said to be made neutral by a partly filled plane, or with a warning of a field, did no better than predicting no change, and those with a gap of over 6 eV were about 1.2 eV off. The work and the dipole are unchecked. About a fifth of the library was added after this comparison: most of its magnets, ordered alloys and semimetals, every crystal of over 24 atoms, and those with Pr, Nd or a noble gas.", "properties": {"valence offset": {"bar": "missed, with a mean error in a change of 0.92 eV, against a bar of 0.35 and 1.76 for predicting no change", "least_change_taken_as_resolved": "0.95 eV"}, "conduction offset": {"bar": "missed, with a mean error in a change of 0.70 eV, against a bar of 0.35 and 1.42 for predicting no change", "least_change_taken_as_resolved": "0.95 eV"}}}, "known_limit": "Where our DFT code holds a lanthanide's 4f shell in the core, it uses pslibrary's PAW files with an added f projector. That projector was set by agreement with VASP, so a repeat in VASP isn't wholly independent.", "warnings": ["The 4f electrons of Lu are held in the core, as for a trivalent atom, by pslibrary's PAW files with an added f projector that was set by agreement with VASP.", "Nothing tests how far the two crystals would react in time, or whether this interface could be grown. Other faces, endings or oxygen contents can give very different values."], "substrate": {"formula": "SrTiN2", "space_group": "P4/nmm", "lattice_lengths_A": [3.877, 3.877, 7.692], "face": "(001)", "cells_in_the_ending": 1, "outer_planes_before_relaxing": "SrN, Ti at 1.9 Å, N₂ at 2.6 Å", "on_the_relaxed_bare_face": "each element's outermost atom lies at a depth of 0.0 Å for Sr, 0.1 Å for N and 1.9 Å for Ti", "hse06_gap_eV": 1.92, "r2scan_rvv10_gap_without_spin_orbit_coupling_eV": 1.15, "spin_orbit_coupling_included": true, "bare_ionisation_energy_eV": 3.2, "bare_electron_affinity_eV": 1.28}, "film": {"formula": "LuN", "space_group": "Fm-3m", "lattice_lengths_A": [4.716, 4.716, 4.716], "face": "(100)", "cells_in_the_ending": 1, "outer_planes_before_relaxing": "LuN, LuN at 2.4 Å", "on_the_relaxed_bare_face": "each element's outermost atom lies at a depth of 0.0 Å for Lu and 0.0 Å for N", "note": "The lattice lengths are the unstrained crystal's, and the bare levels the strained film's.", "hse06_gap_eV": 1.06, "r2scan_rvv10_gap_without_spin_orbit_coupling_eV": 0.58, "spin_orbit_coupling_included": true, "bare_ionisation_energy_eV": 4.45, "bare_electron_affinity_eV": 3.39}, "fit": "5 cells of LuN(100) on 4 of SrTiN₂(001), with [031] along [100], in 60.1 Å² and 196 atoms; the film is strained by +4.0% and +4.0% in the plane and −1.2% along its normal", "values": {"valence_offset_eV": 0.11, "conduction_offset_eV": -0.74, "work_of_separation_J_per_m2": 0.72, "shortest_distance_across_A": 2.52, "interface_dipole_eV": 1.36, "alignment": "between types I and II, as the two valence edges are nearly level"}, "standard_errors": {}, "definitions": {"valence_offset_eV": "The film's valence edge less the substrate's.", "conduction_offset_eV": "The film's conduction edge less the substrate's.", "work_of_separation_J_per_m2": "The energy to part the interface into two relaxed slabs, with the film still strained.", "shortest_distance_across_A": "The shortest distance between an atom of the substrate and one of the film.", "interface_dipole_eV": "How far joining raises the film's levels against the substrate's, from where a common vacuum level puts them."}, "search": ["the learned potential PET-MAD, with D3's dispersion, relaxed 32 placings, and has a work of separation of 0.79 J/m² for this one", "SrTiN₂ ends, before relaxing and in one cell of its face, in SrN, Ti at 1.9 Å, N₂ at 2.6 Å", "LuN ends, before relaxing and in one cell of its face, in LuN, LuN at 2.4 Å"], "other_endings": [], "bonding": "shortest distance across 2.52 Å (Lu–N, the film's atom first); contacts within 1.17 times their covalent radii and 0.7 Å of both atoms' shortest: Lu–N 5.0 per nm² at 2.52–2.82 Å, N–Sr 5.0 per nm² at 2.62–2.97 Å, Lu–Sr 6.7 per nm² at 3.03–3.37 Å", "structure": {"cell_A": [[7.754, 0.0, 0.0], [0.0, 7.754, 0.0], [0.0, 0.0, 57.6]], "symbols": "Sr N Ti N N Ti N Sr Sr N Ti N N Ti N Sr Sr N Ti N N Ti N Sr Sr N Ti N N Ti N Sr Sr N Ti N N Ti N Sr Sr N Ti N N Ti N Sr Sr N Ti N N Ti N Sr Sr N Ti N N Ti N Sr Sr N Ti N N Ti N Sr Sr N Ti N N Ti N Sr Sr N Ti N N Ti N Sr Sr N Ti N N Ti N Sr Lu N Lu N Lu N Lu N Lu N Lu N Lu N Lu N Lu N Lu N Lu N Lu N Lu N Lu N Lu N Lu N Lu N Lu N Lu N Lu N Lu N Lu N Lu N Lu N Lu N Lu N Lu N Lu N Lu N Lu N Lu N Lu N Lu N Lu N Lu N Lu N Lu N Lu N Lu N Lu N Lu N Lu N Lu N Lu N Lu N Lu N Lu N Lu N Lu N Lu N", "substrate_atoms": 96, "positions_from_the_learned_potential_A": [[0.01, 1.94, 6.74], [1.94, 0.0, 6.9], [1.94, 0.0, 8.71], [7.75, 0.0, 9.37], [1.93, 1.94, 9.38], [7.75, 1.94, 10.03], [0.0, 1.94, 11.86], [1.94, 0.0, 11.97], [0.0, 1.94, 14.46], [1.94, 0.0, 14.56], [1.94, 0.0, 16.39], [0.0, 0.0, 17.06], [1.94, 1.94, 17.06], [0.0, 1.94, 17.72], [0.0, 1.94, 19.55], [1.94, 0.0, 19.66], [0.0, 1.94, 22.15], [1.94, 0.0, 22.26], [1.93, 0.0, 24.09], [7.74, 0.02, 24.7], [1.93, 1.95, 24.81], [7.69, 1.95, 25.41], [7.54, 2.1, 27.22], [2.16, 7.46, 27.36], [0.01, 5.82, 6.74], [1.94, 3.88, 6.9], [1.94, 3.88, 8.71], [7.75, 3.88, 9.37], [1.93, 5.82, 9.38], [7.75, 5.82, 10.03], [0.0, 5.82, 11.86], [1.94, 3.88, 11.97], [0.0, 5.82, 14.46], [1.94, 3.88, 14.56], [1.94, 3.88, 16.39], [0.0, 3.88, 17.06], [1.94, 5.82, 17.06], [0.0, 5.82, 17.72], [0.0, 5.82, 19.55], [1.94, 3.88, 19.66], [0.0, 5.82, 22.15], [1.94, 3.88, 22.26], [1.95, 3.88, 24.09], [0.0, 3.87, 24.72], [1.96, 5.82, 24.75], [0.02, 5.85, 25.39], [0.09, 5.99, 27.17], [1.78, 3.62, 27.3], [3.88, 1.94, 6.74], [5.82, 0.0, 6.9], [5.82, 0.0, 8.71], [3.87, 0.0, 9.37], [5.81, 1.94, 9.38], [3.88, 1.94, 10.03], [3.88, 1.94, 11.86], [5.82, 0.0, 11.97], [3.88, 1.94, 14.46], [5.82, 0.0, 14.56], [5.82, 0.0, 16.39], [3.88, 0.0, 17.06], [5.82, 1.94, 17.06], [3.88, 1.94, 17.72], [3.88, 1.94, 19.55], [5.82, 0.0, 19.66], [3.88, 1.94, 22.15], [5.82, 0.0, 22.26], [5.81, 0.0, 24.07], [3.87, 7.75, 24.73], [5.78, 1.93, 24.75], [3.84, 1.88, 25.45], [3.8, 1.77, 27.3], [5.93, 0.07, 27.34], [3.88, 5.82, 6.74], [5.82, 3.88, 6.9], [5.82, 3.88, 8.71], [3.87, 3.88, 9.37], [5.81, 5.82, 9.38], [3.88, 5.82, 10.03], [3.88, 5.82, 11.86], [5.82, 3.88, 11.97], [3.88, 5.82, 14.46], [5.82, 3.88, 14.56], [5.82, 3.88, 16.39], [3.88, 3.88, 17.06], [5.82, 5.82, 17.06], [3.88, 5.82, 17.72], [3.88, 5.82, 19.55], [5.82, 3.88, 19.66], [3.88, 5.82, 22.15], [5.82, 3.88, 22.26], [5.82, 3.87, 24.08], [3.89, 3.85, 24.84], [5.82, 5.81, 24.66], [3.95, 5.8, 25.41], [4.12, 5.84, 27.21], [5.6, 3.83, 27.32], [7.49, 5.06, 50.85], [6.71, 2.74, 50.86], [0.51, 7.38, 48.59], [7.49, 5.06, 48.61], [7.49, 5.06, 46.27], [5.16, 5.84, 46.27], [0.51, 7.39, 43.94], [7.49, 5.06, 43.94], [7.49, 5.06, 41.61], [0.51, 7.39, 41.61], [0.51, 7.39, 39.28], [7.49, 5.06, 39.28], [7.49, 5.06, 36.95], [0.51, 7.39, 36.95], [0.51, 7.39, 34.62], [7.49, 5.06, 34.62], [7.42, 5.02, 32.34], [0.49, 7.38, 32.27], [0.42, 7.16, 30.06], [7.55, 4.94, 30.1], [1.29, 1.96, 50.85], [0.51, 7.39, 50.86], [2.06, 4.28, 48.59], [1.29, 1.96, 48.61], [1.29, 1.96, 46.27], [6.71, 2.73, 46.27], [2.06, 4.29, 43.94], [1.29, 1.96, 43.94], [1.29, 1.96, 41.61], [2.06, 4.29, 41.61], [2.06, 4.29, 39.28], [1.29, 1.96, 39.28], [1.29, 1.96, 36.95], [2.06, 4.29, 36.95], [2.06, 4.29, 34.62], [1.29, 1.96, 34.62], [1.33, 1.92, 32.32], [2.07, 4.29, 32.36], [2.05, 4.34, 30.25], [1.41, 2.11, 30.03], [4.39, 3.51, 50.85], [3.61, 1.19, 50.86], [5.16, 5.83, 48.59], [4.39, 3.51, 48.61], [4.39, 3.51, 46.27], [2.06, 4.29, 46.27], [5.16, 5.84, 43.94], [4.39, 3.51, 43.94], [4.39, 3.51, 41.61], [5.16, 5.84, 41.61], [5.16, 5.84, 39.28], [4.39, 3.51, 39.28], [4.39, 3.51, 36.95], [5.16, 5.84, 36.95], [5.16, 5.84, 34.62], [4.39, 3.51, 34.62], [4.43, 3.5, 32.31], [5.13, 5.85, 32.26], [4.94, 5.85, 29.97], [4.36, 3.6, 30.0], [5.94, 0.41, 50.85], [5.16, 5.84, 50.86], [6.71, 2.73, 48.59], [5.94, 0.41, 48.61], [5.94, 0.41, 46.27], [3.61, 1.18, 46.27], [6.71, 2.73, 43.94], [5.94, 0.41, 43.94], [5.94, 0.41, 41.61], [6.71, 2.73, 41.61], [6.71, 2.73, 39.28], [5.94, 0.41, 39.28], [5.94, 0.41, 36.95], [6.71, 2.73, 36.95], [6.71, 2.73, 34.62], [5.94, 0.41, 34.62], [5.91, 0.41, 32.27], [6.73, 2.71, 32.27], [6.97, 2.66, 29.99], [5.98, 0.35, 29.95], [2.84, 6.61, 50.85], [2.06, 4.29, 50.86], [3.61, 1.18, 48.59], [2.84, 6.62, 48.61], [2.84, 6.61, 46.27], [0.51, 7.39, 46.27], [3.61, 1.18, 43.94], [2.84, 6.61, 43.94], [2.84, 6.61, 41.61], [3.61, 1.18, 41.61], [3.61, 1.18, 39.28], [2.84, 6.61, 39.28], [2.84, 6.61, 36.95], [3.61, 1.18, 36.95], [3.61, 1.18, 34.62], [2.84, 6.61, 34.62], [2.84, 6.68, 32.32], [3.63, 1.22, 32.27], [3.64, 1.44, 29.85], [2.71, 6.61, 30.02]], "relaxed_positions_A": [[0.01, 1.94, 6.74], [1.94, 0.0, 6.9], [1.94, 0.0, 8.71], [7.75, 0.0, 9.37], [1.93, 1.94, 9.38], [7.75, 1.94, 10.03], [0.0, 1.94, 11.86], [1.94, 0.0, 11.97], [0.0, 1.94, 14.46], [1.94, 0.0, 14.56], [1.94, 0.0, 16.39], [0.0, 0.0, 17.06], [1.94, 1.94, 17.06], [0.0, 1.94, 17.72], [0.0, 1.94, 19.55], [1.94, 0.0, 19.66], [0.0, 1.94, 22.15], [1.94, 0.0, 22.26], [1.93, 0.0, 24.08], [7.74, 0.02, 24.7], [1.93, 1.95, 24.8], [7.7, 1.96, 25.42], [7.56, 2.09, 27.23], [2.15, 7.5, 27.33], [0.01, 5.82, 6.74], [1.94, 3.88, 6.9], [1.94, 3.88, 8.71], [7.75, 3.88, 9.37], [1.93, 5.82, 9.38], [7.75, 5.82, 10.03], [0.0, 5.82, 11.86], [1.94, 3.88, 11.97], [0.0, 5.82, 14.46], [1.94, 3.88, 14.56], [1.94, 3.88, 16.39], [0.0, 3.88, 17.06], [1.94, 5.82, 17.06], [0.0, 5.82, 17.72], [0.0, 5.82, 19.55], [1.94, 3.88, 19.66], [0.0, 5.82, 22.15], [1.94, 3.88, 22.26], [1.94, 3.88, 24.09], [0.01, 3.87, 24.73], [1.96, 5.82, 24.75], [0.02, 5.85, 25.39], [0.07, 5.99, 27.18], [1.79, 3.67, 27.27], [3.88, 1.94, 6.74], [5.82, 0.0, 6.9], [5.82, 0.0, 8.71], [3.87, 0.0, 9.37], [5.81, 1.94, 9.38], [3.88, 1.94, 10.03], [3.88, 1.94, 11.86], [5.82, 0.0, 11.97], [3.88, 1.94, 14.46], [5.82, 0.0, 14.56], [5.82, 0.0, 16.39], [3.88, 0.0, 17.06], [5.82, 1.94, 17.06], [3.88, 1.94, 17.72], [3.88, 1.94, 19.55], [5.82, 0.0, 19.66], [3.88, 1.94, 22.15], [5.82, 0.0, 22.26], [5.81, 0.0, 24.07], [3.87, 7.75, 24.74], [5.79, 1.94, 24.75], [3.85, 1.89, 25.45], [3.81, 1.79, 27.3], [5.92, 0.07, 27.3], [3.88, 5.82, 6.74], [5.82, 3.88, 6.9], [5.82, 3.88, 8.71], [3.87, 3.88, 9.37], [5.81, 5.82, 9.38], [3.88, 5.82, 10.03], [3.88, 5.82, 11.86], [5.82, 3.88, 11.97], [3.88, 5.82, 14.46], [5.82, 3.88, 14.56], [5.82, 3.88, 16.39], [3.88, 3.88, 17.06], [5.82, 5.82, 17.06], [3.88, 5.82, 17.72], [3.88, 5.82, 19.55], [5.82, 3.88, 19.66], [3.88, 5.82, 22.15], [5.82, 3.88, 22.26], [5.82, 3.87, 24.08], [3.89, 3.86, 24.81], [5.82, 5.81, 24.68], [3.94, 5.8, 25.4], [4.1, 5.84, 27.22], [5.62, 3.85, 27.3], [7.49, 5.03, 50.8], [6.72, 2.71, 50.81], [0.51, 7.36, 48.54], [7.49, 5.04, 48.56], [7.49, 5.03, 46.22], [5.17, 5.81, 46.22], [0.51, 7.36, 43.9], [7.49, 5.03, 43.9], [7.49, 5.03, 41.57], [0.51, 7.36, 41.57], [0.51, 7.36, 39.24], [7.49, 5.03, 39.24], [7.49, 5.03, 36.91], [0.51, 7.36, 36.91], [0.51, 7.36, 34.58], [7.49, 5.03, 34.58], [7.42, 5.0, 32.29], [0.49, 7.34, 32.23], [0.4, 7.07, 30.0], [7.58, 4.88, 30.08], [1.29, 1.93, 50.8], [0.51, 7.36, 50.81], [2.06, 4.25, 48.54], [1.29, 1.94, 48.56], [1.29, 1.93, 46.22], [6.72, 2.71, 46.22], [2.06, 4.26, 43.9], [1.29, 1.93, 43.9], [1.29, 1.93, 41.57], [2.06, 4.26, 41.57], [2.06, 4.26, 39.24], [1.29, 1.93, 39.24], [1.29, 1.93, 36.91], [2.06, 4.26, 36.91], [2.06, 4.26, 34.58], [1.29, 1.93, 34.58], [1.33, 1.88, 32.26], [2.09, 4.27, 32.33], [2.06, 4.31, 30.22], [1.45, 2.11, 30.01], [4.39, 3.48, 50.8], [3.61, 1.16, 50.81], [5.17, 5.81, 48.54], [4.39, 3.49, 48.56], [4.39, 3.48, 46.22], [2.06, 4.26, 46.22], [5.17, 5.81, 43.9], [4.39, 3.48, 43.9], [4.39, 3.48, 41.57], [5.17, 5.81, 41.57], [5.17, 5.81, 39.24], [4.39, 3.48, 39.24], [4.39, 3.48, 36.91], [5.17, 5.81, 36.91], [5.17, 5.81, 34.58], [4.39, 3.48, 34.58], [4.44, 3.48, 32.26], [5.12, 5.82, 32.23], [4.9, 5.85, 29.92], [4.36, 3.59, 29.97], [5.94, 0.38, 50.8], [5.17, 5.81, 50.81], [6.72, 2.7, 48.54], [5.94, 0.38, 48.56], [5.94, 0.38, 46.22], [3.61, 1.16, 46.22], [6.72, 2.71, 43.9], [5.94, 0.38, 43.9], [5.94, 0.38, 41.57], [6.72, 2.71, 41.57], [6.72, 2.71, 39.24], [5.94, 0.38, 39.24], [5.94, 0.38, 36.91], [6.72, 2.71, 36.91], [6.72, 2.71, 34.58], [5.94, 0.38, 34.58], [5.91, 0.39, 32.21], [6.74, 2.67, 32.23], [7.01, 2.63, 29.93], [5.97, 0.3, 29.92], [2.84, 6.58, 50.8], [2.06, 4.26, 50.81], [3.62, 1.15, 48.54], [2.84, 6.59, 48.56], [2.84, 6.58, 46.22], [0.51, 7.36, 46.22], [3.61, 1.16, 43.9], [2.84, 6.58, 43.9], [2.84, 6.58, 41.57], [3.61, 1.16, 41.57], [3.61, 1.16, 39.24], [2.84, 6.58, 39.24], [2.84, 6.58, 36.91], [3.61, 1.16, 36.91], [3.61, 1.16, 34.58], [2.84, 6.58, 34.58], [2.84, 6.66, 32.27], [3.64, 1.19, 32.24], [3.66, 1.45, 29.8], [2.7, 6.57, 30.0]], "largest_force_eV_per_A": 0.064}, "notes_on_the_results": {"warnings": ["In the slab of LuN, the elements' potentials have shifted from the bulk's by amounts that differ by 0.33 eV, and their mean places its edges."]}, "run_times": ["structure search with the learned potential PET-MAD and D3 (196 atoms): 343 s on 16 vCPUs (AMD EPYC).", "r²SCAN+rVV10 potentials and edges of a bulk crystal in our DFT code (8 atoms): 14 s on 16 vCPUs (AMD EPYC).", "HSE06 band edges of a bulk crystal in our DFT code (8 atoms): 4 s on 16 vCPUs (AMD EPYC).", "r²SCAN+rVV10 potentials and edges of a bulk crystal in our DFT code (2 atoms): 7 s on 16 vCPUs (AMD EPYC).", "HSE06 band edges of a bulk crystal in our DFT code (2 atoms): 9 s on 16 vCPUs (AMD EPYC).", "r²SCAN+rVV10 relaxation of a slab in our DFT code, 2 runs (100 to 196 atoms): 128 to 2,735 s each on 16 vCPUs (AMD EPYC).", "r²SCAN+rVV10 single point of a slab in our DFT code, 2 runs (100 to 196 atoms): 393 to 2,914 s each on 16 vCPUs (AMD EPYC, Intel Xeon).", "r²SCAN+rVV10 relaxation of a slab in our DFT code (96 atoms): 72 s on 16 vCPUs (Intel Xeon).", "r²SCAN+rVV10 single point of a slab in our DFT code (96 atoms): 159 s on 16 vCPUs (Intel Xeon)."]}